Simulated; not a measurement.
{"series": "Adsorption of MoO2Cl2 on hydroxylated crystalline oxides, beyond DFT", "what_changes": "the oxide", "about": "These values are gathered from the members' own records, and the series may have further members that aren't given here. A pair of members is compared in the methods that have both. The methods disagree on it if two put it in opposite orders, each by more than any stated margin, and it's otherwise too close to tell if one is within that margin. Signs are counted likewise. A percentage is null where the mean size is within the margin. Agreement between methods doesn't show that they're right.", "quantities": [{"quantity": "adsorption energy, in eV", "methods_and_checks": ["Plane-wave PAW DFT, with one adsorbate in a periodic slab's cell. A learned potential proposed the poses, r²SCAN+rVV10 relaxed the best, and the other functionals took its lowest structure, which they relaxed again on metals and left as it was elsewhere, so another form may be lower in them. Each value is for the lowest structure found in which the adsorbate stays whole, counted from the clean slab and the free adsorbate, and is negative for binding. A member that reacted in every start, or in effect in its lowest structure, is missing. Reactions weren't searched for and no barrier was calculated, so a member with no remark on a lower product may be only metastable too. Members can also differ in their cell, as each one's coverage shows, and unlike surfaces in their slab's thickness and in how fully they're ended. The methods beyond DFT are single points on r²SCAN+rVV10's structures. The RPA takes the whole slab and PBEsol's orbitals, and rSE adds renormalised single excitations. A CCSD(T)-corrected value is RPA+rSE's on the slab, or failing that r²SCAN+rVV10's, plus CCSD(T)'s difference from it on a capped cluster."], "members": [{"member": "hydroxylated anatase TiO₂(001), with 4.7 terminal OH per nm²", "note": "0.8 per nm²; Mo bonded to the surface's O at 1.93 Å; in r²SCAN+rVV10 its class is unchecked against measurements; its own record has a doubt; in RPA+rSE its class is unchecked against measurements", "RPA+rSE": -1.79, "RPA": -1.11, "r²SCAN+rVV10": -1.28, "rev-vdW-DF2": -0.88, "RPBE-D3": -0.74, "HSE06-D3": -1.35, "ωB97M-V": -1.23}, {"member": "hydroxylated monoclinic ZrO₂(-111), with 4.5 bridging OH per nm²", "note": "0.8 per nm²; Mo bonded to the surface's O at 2.00 Å, hydrogen-bonded, with 1 Zr–O bond of the slab opened; in r²SCAN+rVV10 its class is unchecked against measurements; in RPA+rSE its class is unchecked against measurements", "RPA+rSE": -2.7, "RPA": -2.4, "r²SCAN+rVV10": -2.67, "rev-vdW-DF2": -2.21, "RPBE-D3": -1.93, "HSE06-D3": -2.87, "ωB97M-V": -2.68}, {"member": "hydroxylated monoclinic HfO₂(-111), with 2.3 terminal OH and 2.3 bridging OH per nm²", "note": "0.8 per nm²; O bonded to the surface's Hf at 2.17 Å; in r²SCAN+rVV10 its class is unchecked against measurements; in RPA+rSE its class is unchecked against measurements", "RPA+rSE": -2.51, "RPA": -2.16, "r²SCAN+rVV10": -2.41, "rev-vdW-DF2": -1.9, "RPBE-D3": -1.52, "HSE06-D3": -2.44, "ωB97M-V": -2.41}], "agreement": {"margin": 0.05, "all methods": {"on_each_member's_sign": {"agree": 3, "disagree": 0}, "on_each_pair's_order": {"agree": 3, "disagree": 0}}, "RPA against RPA+rSE": {"on_each_member's_sign": {"agree": 3, "disagree": 0}, "on_each_pair's_order": {"agree": 3, "disagree": 0}, "mean_difference": 0.443, "mean_absolute_difference_as_percent_of_the_mean_size": 19.0, "mean_absolute_difference_in_changes_between_members_as_percent_of_their_mean_size": 41.8}, "r²SCAN+rVV10 against RPA+rSE": {"on_each_member's_sign": {"agree": 3, "disagree": 0}, "on_each_pair's_order": {"agree": 3, "disagree": 0}, "mean_difference": 0.213, "mean_absolute_difference_as_percent_of_the_mean_size": 9.1, "mean_absolute_difference_in_changes_between_members_as_percent_of_their_mean_size": 52.7}, "rev-vdW-DF2 against RPA+rSE": {"on_each_member's_sign": {"agree": 3, "disagree": 0}, "on_each_pair's_order": {"agree": 3, "disagree": 0}, "mean_difference": 0.67, "mean_absolute_difference_as_percent_of_the_mean_size": 28.7, "mean_absolute_difference_in_changes_between_members_as_percent_of_their_mean_size": 46.2}, "RPBE-D3 against RPA+rSE": {"on_each_member's_sign": {"agree": 3, "disagree": 0}, "on_each_pair's_order": {"agree": 3, "disagree": 0}, "mean_difference": 0.937, "mean_absolute_difference_as_percent_of_the_mean_size": 40.1, "mean_absolute_difference_in_changes_between_members_as_percent_of_their_mean_size": 30.8}, "HSE06-D3 against RPA+rSE": {"on_each_member's_sign": {"agree": 3, "disagree": 0}, "on_each_pair's_order": {"agree": 3, "disagree": 0}, "mean_difference": 0.113, "mean_absolute_difference_as_percent_of_the_mean_size": 9.7, "mean_absolute_difference_in_changes_between_members_as_percent_of_their_mean_size": 67.0}, "ωB97M-V against RPA+rSE": {"on_each_member's_sign": {"agree": 3, "disagree": 0}, "on_each_pair's_order": {"agree": 3, "disagree": 0}, "mean_difference": 0.227, "mean_absolute_difference_as_percent_of_the_mean_size": 9.7, "mean_absolute_difference_in_changes_between_members_as_percent_of_their_mean_size": 59.3}}}]}